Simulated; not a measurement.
{"title": "Diffusion of Be through NbO-type WN, as an interstitial", "series": ["Be in conducting nitrides, between the sites", "Guests in NbO-type WN, between the sites"], "method": "Plane-wave PAW DFT in our DFT code, in a neutral periodic cell of the ideal crystal, of fixed size, at 0 K, with no zero-point energy or spin–orbit coupling. The learned potentials PET-MAD-S 1.6 and PET-OMat-S 1.0 proposed starting structures, and give none of the values. r²SCAN relaxed them with quicker settings: a 2×2×2 k-mesh, a smearing of 0.2 eV, coarser grids, larger cores for a host's late metals, and plane waves that fade out around 390 eV. r²SCAN's energies are single points at those structures, on a 6×6×6 mesh (interpolated from a coarser one) with that cutoff at 510 eV and a search for lower electronic and magnetic states, and are extrapolated from a smearing of 0.1 eV to none. PBEsol, RPBE and optB86b-vdW gave single points on the coarse mesh, with spin only where r²SCAN has moments and with those structures stretched to each one's own lattice, and take r²SCAN's correction for the mesh.", "search": "As the barrier was high, each potential led a search of its own. In the one that is kept, the potential found 6 forms and tried 48 paths between them. Over both, r²SCAN made 38 relaxations, screened the saddles that could matter by single points, and made 13 climbing-image elastic bands, from bent starts. No saddle's vibrations were calculated. The search lets the guest push out a host atom that stays near, but adds no other defect to the ideal crystal. This is diffusion through the perfect lattice, while in a real film grain boundaries are often much faster.", "definitions": "The migration barrier is the highest saddle of the lowest path found on which the guest can travel without end, over the defect's lowest form. The highest saddle over the guest's own element is the solution energy plus the barrier. The guest comes from hexagonal close-packed Be. A relaxation volume is by how much the defect would swell a free crystal, and directions are on the conventional cell's three axes.", "known_errors": "Interstitials' barriers in compounds haven't been checked against measurements. In tests, a final mesh 1.6 times as dense moved 9 barriers by 0.01 eV on average (0.4% of their size, and 0.03 eV at most), and 21 vacancies' formation energies by 0.03 eV on average (1.4% of their size, and 0.13 eV at most). Cells of twice the size moved 14 barriers by 0.09 eV on average (3.0% of their size, and 0.39 eV at most), and 12 vacancies' formation energies by 0.07 eV on average (2.3% of their size, and 0.29 eV at most). VASP in our DFT code's place moved 7 barriers by 0.01 eV on average (0.3% of their size, and 0.02 eV at most), and 4 vacancies' formation energies by 0.01 eV on average (0.3% of their size, and 0.02 eV at most). The search can miss a lower path or form. Of 53 routes that a test searched again, twice as hard and with other potentials, 4 ended with a saddle or a resting form over 0.1 eV lower, and 2 with one that much higher, by up to 23% of the barrier. ", "host": {"name": "NbO-type WN", "structure": "NbO type, which is rock salt with ordered vacancies on a quarter of both sites", "space_group": "Pm-3m (221)", "r²SCAN lattice constants, Å": [4.101, 4.101, 4.101], "r²SCAN bulk modulus, GPa": 371, "supercell": "96 sites, at least 11.6 Å from their images", "formation energy, eV per atom": {"r²SCAN": -0.48, "PBEsol": -0.55, "RPBE": -0.24, "optB86b-vdW": -0.54}, "r²SCAN mean Bader charges, e": {"W": 1.51, "N": -1.51}, "r²SCAN chemical potentials, in eV from the pure elements'": {"W-rich": {"W": 0.0, "N": -0.96}, "N-rich": {"W": -0.96, "N": 0.0}}}, "values": {"migration barrier, eV": {"r²SCAN": 6.11, "PBEsol": 6.0, "RPBE": 5.65, "optB86b-vdW": 5.9}, "solution energy, eV": {"r²SCAN": -1.05, "PBEsol": -1.0, "RPBE": -0.75, "optB86b-vdW": -1.01}, "highest saddle over the guest's own element, eV": {"r²SCAN": 5.06, "PBEsol": 5.0, "RPBE": 4.91, "optB86b-vdW": 4.89}, "directions": "That barrier is for travel in all three dimensions.", "agreement": "r²SCAN, PBEsol, RPBE and optB86b-vdW put the migration barrier from 5.65 to 6.11 eV, a spread of 8% of r²SCAN's value."}, "rates": {"about": "Each is log₁₀ of a rate in s⁻¹, as ν exp(−E/kT) with that functional's energy. ν is 16 THz, the frequency in a sine-shaped well of the limiting hop's r²SCAN height, length and mass. That leaves out the entropy and the number of equivalent hops, which can add two or more decades, and an error of 0.1 eV is 0.75 decades at 400 °C.", "one interstitial's passages over the highest saddle": {"100 °C": {"r²SCAN": -69.3, "PBEsol": -67.8, "RPBE": -63.2, "optB86b-vdW": -66.5}, "400 °C": {"r²SCAN": -32.5, "PBEsol": -31.7, "RPBE": -29.1, "optB86b-vdW": -31.0}, "800 °C": {"r²SCAN": -15.5, "PBEsol": -15.0, "RPBE": -13.3, "optB86b-vdW": -14.5}}}, "the lowest form, in r²SCAN": {"form": "The guest lies off the sites, 2.05 Å from the nearest.", "guest's nearest atoms' distances, Å": {"N": [1.94, 1.94, 1.94, 1.94, 1.95, 1.96]}, "guest's Bader charge, e": 1.76, "guest's Bader volume, Å³": 1.5, "guest's moment, μB": 0.0, "relaxation volume, Å³": 3.4, "atoms around the guest (x y z from it, Å)": "N -1.94 0.00 0.00; N 0.00 1.94 -0.01; N 0.00 0.00 1.94; N 0.00 -1.94 -0.01; N 1.95 0.00 0.00; N 0.00 0.00 -1.96; W 0.00 2.04 2.08; W 0.00 -2.04 2.08; W -2.04 0.00 -2.09; W 2.05 0.00 -2.09; W -2.08 -2.09 -0.01; W -2.08 2.09 -0.01; W 2.09 -2.09 -0.01; W 2.09 2.09 -0.01; W -2.12 0.00 2.08; W 2.13 0.00 2.08; W 0.00 2.12 -2.09; W 0.00 -2.12 -2.09"}, "the highest saddle, in r²SCAN": {"on a hop in which": "the guest moves 3.55 Å", "guest's nearest atoms' distances, Å": {"N": [1.97, 1.98, 2.06], "W": [2.03, 2.05, 2.05]}, "guest's Bader charge, e": 1.54, "guest's Bader volume, Å³": 1.8, "guest's moment, μB": 0.0, "relaxation volume, Å³": 8.3, "atoms around the guest (x y z from it, Å)": "N -1.34 0.63 -1.30; N 0.63 -1.35 -1.30; W 0.82 0.81 -1.68; W -1.69 0.77 0.85; W 0.79 -1.70 0.85; N -1.37 -1.37 0.70; W 0.62 2.63 0.67; W 2.64 0.63 0.68; W 0.64 0.63 2.69; N 0.65 2.74 -1.40; N 2.75 0.64 -1.40; N -1.44 2.73 0.70; N 2.74 -1.45 0.70; N -1.44 0.64 2.79; N 0.65 -1.44 2.79"}, "path": {"about": "Energies here are r²SCAN's with the quicker settings, over form A, which is the lowest with the final ones. These hops can be repeated without end, and each round advances the guest by 2.9 Å along [1 1 0] on average.", "forms": {"A": {"energy, eV": 0.0, "form": "The guest lies off the sites, 2.05 Å from the nearest."}, "B": {"energy, eV": 2.95, "form": "The guest lies off the sites, 2.05 Å from the nearest."}}, "hops": [{"from": "A", "to": "B", "in which": "the guest moves 3.55 Å", "top, eV": 6.29}, {"from": "B", "to": "A", "in which": "the guest moves 3.55 Å", "top, eV": 6.29}]}, "run_times": ["r²SCAN relaxation of the perfect supercell, in our DFT code (96 atoms): 46 s on 16 vCPUs (AMD EPYC).", "r²SCAN single points at the full cutoff, on the fine mesh with a search for lower electronic states, and on the coarse mesh, in our DFT code (96 atoms): 579 s on 16 vCPUs (AMD EPYC).", "single points in PBEsol, RPBE, optB86b-vdW, in our DFT code (96 atoms): 85 s on 8 vCPUs (AMD EPYC).", "relaxations of a reference crystal or molecule in each functional, in our DFT code, 8 runs (1 to 6 atoms): 6 to 14 s each on 8 vCPUs (AMD EPYC).", "a search for forms and paths with the learned potential PET-OMat-S 1.0, which only proposes structures (97 atoms): 832 s on 8 vCPUs (Intel Xeon).", "a stretch of the search for the lowest path, which is many r²SCAN relaxations and elastic bands, in our DFT code, 2 runs (97 atoms): 72 to 270 s each on one H100.", "a search for forms and paths with the learned potential PET-MAD-S 1.6, which only proposes structures (97 atoms): 1,546 s on 8 vCPUs (Intel Xeon).", "r²SCAN single points at the full cutoff, on the fine mesh with a search for lower electronic states, and on the coarse mesh, in our DFT code, 2 runs (97 atoms): 34 to 41 s each on one H100.", "single points in PBEsol, RPBE, optB86b-vdW, in our DFT code (97 atoms): 13 s on one H100."]}